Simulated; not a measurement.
{"formula": "K2PtIn2O6", "space_group": "C2/m", "property": "Bader charges", "method": {"name": "r²SCAN, with Bader's analysis of the density", "program": "our DFT code", "known_error": "In our tests on over 100 crystals, our DFT code's and VASP's mean charges of an element differed by 0.01 e in the median, and by about 0.3 e at most, in perchlorates, where our DFT code's match a calculation with all the electrons."}, "notes": ["A Bader charge is not an oxidation state: in a salt it's usually smaller, and in an alloy it also counts how the atoms share the space.", "Our own script averages the atoms' charges, and gives any maximum of the density on a bond between two like atoms of a non-metal or metalloid to those atoms.", "The values leave out spin–orbit coupling.", "The remaining notes are on the crystal's structure and ground state.", "In our tests on compounds of Rh, Ir, Pd, Pt or Au with oxygen or a halogen, the gap in r²SCAN was typically 30 to 50% narrower than HSE06's, which may itself be too wide."], "values": {"mean_charges_e": {"K": 0.85, "Pt": 1.54, "In": 1.88, "O": -1.17}, "mean_basin_volumes_Å3": {"K": 18.9, "Pt": 13.1, "In": 12.3, "O": 14.5}}, "structure": {"cell": {"a": 5.621, "b": 9.612, "c": 6.424, "beta": 106.52}, "sites": [["K", "4g", 0, 0.1664, 0], ["Pt", "2c", 0, 0, 0.5], ["In", "4h", 0, 0.335, 0.5], ["O", "4i", 0.2536, 0, 0.3273], ["O", "8j", 0.2121, 0.1576, 0.6732]], "relaxed_in": "r²SCAN", "starting_structure": "a guess, made by putting other elements into another crystal's structure, and relaxing or resizing it with learned potentials"}, "ground_state": {"method": "r²SCAN", "program": "our DFT code", "energy_above_hull_meV_per_atom": 0, "magnetic_order": "none"}, "notes_on_the_results": {"notes": ["The basins leave out 2% of the cell, where the density is under 0.001 electrons per bohr³."]}, "run_times": {"this_property": ["Our DFT code, r²SCAN single point with Bader charges (11 atoms, 245 k-points): 25 s on 4 vCPUs (Intel Xeon)."]}}